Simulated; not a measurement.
{"series": "Ideal strengths of graphitic C", "what_changes": "the load", "about": "These values are gathered from the members' own records, and the series may have further members that aren't given here. A pair of members is compared in the methods that have both. The methods disagree on it if two put it in opposite orders, each by more than any stated margin, and it's otherwise too close to tell if one is within that margin. Signs are counted likewise. A percentage is null where the mean size is within the margin. Agreement between methods doesn't show that they're right.", "quantities": [{"quantity": "the peak stress, in GPa", "methods_and_checks": [{"for": ["tension along [0 0 0 1]", "tension along [1 0 -1 0]", "tension along [2 -1 -1 0]"], "about": "The ideal strength is the first peak of the true stress against the engineering strain, along a path that keeps the cell's periodicity and the symmetry that the load leaves. It is an upper bound for a crystal with no defects, and real ones usually fail far below it. Each functional followed its own path in VASP 6.6.1 (a patched build). On the cases calculated so far, the main method missed its check against published measurements, most of them taken from abstracts or at second hand: the limit in tension should be at least the strength of the best whiskers, nanowires and sheets, and was 2.4 times that at the median of 31 axes. But it was over 10% below in 5, mostly fcc metals along [1 1 0], whose measurements are themselves doubtful. Over all, the order was right in 84% of the pairs whose measurements differ by over 30%. "}, {"for": ["shear on (0 0 0 1) along [1 -1 0 0]", "shear on (0 0 0 1) along [2 -1 -1 0]", "shear on (1 0 -1 0) along [-1 2 -1 0]"], "about": "The ideal strength is the first peak of the true stress against the engineering strain, along a path that keeps the cell's periodicity and the symmetry that the load leaves. It is an upper bound for a crystal with no defects, and real ones usually fail far below it. Each functional followed its own path in VASP 6.6.1 (a patched build). On the cases calculated so far, the main method missed its check against published measurements, most of them taken from abstracts or at second hand: a crystal's lowest limit in shear differed from the stress at an indenter's first pop-in by 38% (1.9 GPa) at the median of 22 crystals, and was the higher in 12, and the order was right in 83% of the pairs whose measurements differ by over 30%. "}], "members": [{"member": "tension along [0 0 0 1]", "r2SCAN+rVV10": 2.33, "rev-vdW-DF2": 2.21, "optB88-vdW": 2.36}, {"member": "tension along [1 0 -1 0]", "r2SCAN+rVV10": 106.9, "rev-vdW-DF2": 101.8, "optB88-vdW": 99.6}, {"member": "tension along [2 -1 -1 0]", "r2SCAN+rVV10": 121.2, "rev-vdW-DF2": 116.2, "optB88-vdW": 113.2}, {"member": "shear on (0 0 0 1) along [1 -1 0 0]", "note": "The peak in r²SCAN+rVV10, rev-vdW-DF2 and optB88-vdW is under 1.5 GPa. The k-mesh can move a metal's stress by a few tenths of a GPa, so it is rough.", "r2SCAN+rVV10": 0.22, "rev-vdW-DF2": 0.21, "optB88-vdW": 0.18}, {"member": "shear on (0 0 0 1) along [2 -1 -1 0]", "note": "The peak in r²SCAN+rVV10, rev-vdW-DF2 and optB88-vdW is under 1.5 GPa. The k-mesh can move a metal's stress by a few tenths of a GPa, so it is rough.", "r2SCAN+rVV10": 0.26, "rev-vdW-DF2": 0.25, "optB88-vdW": 0.22}, {"member": "shear on (1 0 -1 0) along [-1 2 -1 0]", "note": "In r²SCAN+rVV10 the path becomes unstable at about 0.98% strain and 4.5 GPa, which is 4% of its highest stress, by a long elastic wave that runs along about (-0.7, 0, 0.7) in x, y and z and moves the atoms along (0, 1, 0). Beyond that the crystal would leave this path. It may fail there, or turn into a less symmetric form that carries more, which wasn't followed.", "r2SCAN+rVV10": 113.5, "rev-vdW-DF2": 107.7, "optB88-vdW": 105.8}], "agreement": {"margin": 0.2, "all methods": {"on_each_member's_sign": {"agree": 5, "disagree": 0, "too_close_to_tell": 1}, "on_each_pair's_order": {"agree": 14, "disagree": 0, "too_close_to_tell": 1}}, "rev-vdW-DF2 against r2SCAN+rVV10": {"on_each_member's_sign": {"agree": 6, "disagree": 0}, "on_each_pair's_order": {"agree": 14, "disagree": 0, "too_close_to_tell": 1}, "mean_difference": -2.67, "mean_absolute_difference_as_percent_of_the_mean_size": 4.7, "mean_absolute_difference_in_changes_between_members_as_percent_of_their_mean_size": 4.7}, "optB88-vdW against r2SCAN+rVV10": {"on_each_member's_sign": {"agree": 5, "disagree": 0, "too_close_to_tell": 1}, "on_each_pair's_order": {"agree": 14, "disagree": 0, "too_close_to_tell": 1}, "mean_difference": -3.84, "mean_absolute_difference_as_percent_of_the_mean_size": 6.7, "mean_absolute_difference_in_changes_between_members_as_percent_of_their_mean_size": 6.7}}}, {"quantity": "the strain at the peak, in per cent", "methods_and_checks": [{"for": ["tension along [0 0 0 1]", "tension along [1 0 -1 0]", "tension along [2 -1 -1 0]"], "about": "The ideal strength is the first peak of the true stress against the engineering strain, along a path that keeps the cell's periodicity and the symmetry that the load leaves. It is an upper bound for a crystal with no defects, and real ones usually fail far below it. Each functional followed its own path in VASP 6.6.1 (a patched build). On the cases calculated so far, the main method missed its check against published measurements, most of them taken from abstracts or at second hand: the limit in tension should be at least the strength of the best whiskers, nanowires and sheets, and was 2.4 times that at the median of 31 axes. But it was over 10% below in 5, mostly fcc metals along [1 1 0], whose measurements are themselves doubtful. Over all, the order was right in 84% of the pairs whose measurements differ by over 30%. "}, {"for": ["shear on (0 0 0 1) along [1 -1 0 0]", "shear on (0 0 0 1) along [2 -1 -1 0]", "shear on (1 0 -1 0) along [-1 2 -1 0]"], "about": "The ideal strength is the first peak of the true stress against the engineering strain, along a path that keeps the cell's periodicity and the symmetry that the load leaves. It is an upper bound for a crystal with no defects, and real ones usually fail far below it. Each functional followed its own path in VASP 6.6.1 (a patched build). On the cases calculated so far, the main method missed its check against published measurements, most of them taken from abstracts or at second hand: a crystal's lowest limit in shear differed from the stress at an indenter's first pop-in by 38% (1.9 GPa) at the median of 22 crystals, and was the higher in 12, and the order was right in 83% of the pairs whose measurements differ by over 30%. "}], "members": [{"member": "tension along [0 0 0 1]", "r2SCAN+rVV10": 15.0, "rev-vdW-DF2": 15.0, "optB88-vdW": 17.5}, {"member": "tension along [1 0 -1 0]", "r2SCAN+rVV10": 20.0, "rev-vdW-DF2": 20.0, "optB88-vdW": 18.5}, {"member": "tension along [2 -1 -1 0]", "r2SCAN+rVV10": 30.0, "rev-vdW-DF2": 30.0, "optB88-vdW": 27.5}, {"member": "shear on (0 0 0 1) along [1 -1 0 0]", "note": "The peak in r²SCAN+rVV10, rev-vdW-DF2 and optB88-vdW is under 1.5 GPa. The k-mesh can move a metal's stress by a few tenths of a GPa, so it is rough.", "r2SCAN+rVV10": 7.0, "rev-vdW-DF2": 6.6, "optB88-vdW": 6.6}, {"member": "shear on (0 0 0 1) along [2 -1 -1 0]", "note": "The peak in r²SCAN+rVV10, rev-vdW-DF2 and optB88-vdW is under 1.5 GPa. The k-mesh can move a metal's stress by a few tenths of a GPa, so it is rough.", "r2SCAN+rVV10": 8.8, "rev-vdW-DF2": 8.8, "optB88-vdW": 8.8}, {"member": "shear on (1 0 -1 0) along [-1 2 -1 0]", "note": "In r²SCAN+rVV10 the path becomes unstable at about 0.98% strain and 4.5 GPa, which is 4% of its highest stress, by a long elastic wave that runs along about (-0.7, 0, 0.7) in x, y and z and moves the atoms along (0, 1, 0). Beyond that the crystal would leave this path. It may fail there, or turn into a less symmetric form that carries more, which wasn't followed.", "r2SCAN+rVV10": 31.5, "rev-vdW-DF2": 31.5, "optB88-vdW": 31.5}], "agreement": {"margin": 2.0, "all methods": {"on_each_member's_sign": {"agree": 6, "disagree": 0}, "on_each_pair's_order": {"agree": 12, "disagree": 0, "too_close_to_tell": 3}}, "rev-vdW-DF2 against r2SCAN+rVV10": {"on_each_member's_sign": {"agree": 6, "disagree": 0}, "on_each_pair's_order": {"agree": 13, "disagree": 0, "too_close_to_tell": 2}, "mean_difference": -0.0667, "mean_absolute_difference_as_percent_of_the_mean_size": 0.4, "mean_absolute_difference_in_changes_between_members_as_percent_of_their_mean_size": 1.0}, "optB88-vdW against r2SCAN+rVV10": {"on_each_member's_sign": {"agree": 6, "disagree": 0}, "on_each_pair's_order": {"agree": 12, "disagree": 0, "too_close_to_tell": 3}, "mean_difference": -0.317, "mean_absolute_difference_as_percent_of_the_mean_size": 6.1, "mean_absolute_difference_in_changes_between_members_as_percent_of_their_mean_size": 15.6}}}]}